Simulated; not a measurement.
{"property": "segregation of a dopant, solute or vacancy to a planar fault", "host": "Ge", "host_structure": "hexagonal-diamond", "fault": "I3 (T2) stacking fault on (0 0 0 1)", "guest": "As on a site of Ge, at a charge of +1", "series": ["Guests on sites of Ge at the I3 (T2) stacking fault on (0 0 0 1) in hexagonal-diamond Ge"], "definition": "A segregation energy is that of the cell with the guest at a site, less that with it at the reference, 11.9 Å from the fault's middle. A negative one means that the fault binds the guest. The cell has a uniform background of opposite charge, and no free carriers. The record is for this charge alone, which needn't be the stable one.", "method": "r²SCAN in VASP 6.6.1, with plane waves and PAW, in a fixed periodic cell of 192 sites, in which the faults lie 26 Å apart and the guest 13.9 Å from its images. The learned potential PET-MAD, which knows no charge, relaxed 24 starts, with the guest or its neighbours pushed off each site. r²SCAN relaxed every atom, from each ideal site, shaken and without symmetry. It took the PAW files Ge and As, and our own optimiser moved the atoms. Any Bader charges are critic2's, on VASP's grid, and any moments are within the PAW spheres. The plane waves had a cutoff of 350 eV, with Gaussian smearing of 0.01 eV, and energies are taken to zero width. The k-mesh was 2×2×1, shifted off Γ. Each final structure was run with and without spin, unless it had closed shells and a gap of over 0.4 eV, and the lower state kept. HSE06 and PBEsol repeated the main sites as single points on r²SCAN's structures, at 350 and 350 eV. The structures were scaled by 1.004 for PBEsol, which brings the pure host to that functional's own volume. HSE06 began from r²SCAN's spin, at the one k-point (¼, ¼, ¼) and with a coarser grid for the orbitals, and its energies add r²SCAN's change from those to its own mesh and grid. There is no spin–orbit coupling, and no vibration or temperature. Neighbours are listed out to 2.99 Å, or to 1.22 times the nearest one's distance if that is more. The clean fault's and the perfect crystal's values are from smaller cells, with their own meshes and cutoffs. VASP's warning BRMIX is harmless where it comes from starting a charged cell with neutral atoms' densities.", "known_errors": "No segregation energy has been checked against a measurement. Wider or longer cells moved ten guests' energies by 0.003 eV (3%) on average, and at most by 0.019. A search with about three times the starts, and harder shakes, changed one of 32 cases drawn at random by over 0.01 eV: an interstitial H, by 0.08. None of those guests had a lone pair. Any checks and tests that are quoted were made in another program, our DFT code, on like cells. On 33 cases in semiconductors, the two programs' segregation energies differed on average by 0.005 eV (2%) in r²SCAN and 0.004 (2%) in HSE06, and at most by 0.04 of 1.5 eV.", "segregation_energy_on_the_site_nearest_the_fault's_middle_eV": {"r2SCAN": -0.003, "HSE06": -0.004, "PBEsol": -0.003}, "agreement": "Every method is within 0.01 of zero.", "sites": [{"height_ang": -1.24, "segregation_energy_eV": {"r2SCAN": -0.003, "HSE06": -0.004, "PBEsol": -0.003}, "r2SCAN": {"without_the_guest": {"stacking": "hexagonal", "neighbours_ang": "3 Ge at 2.453, 1 Ge at 2.477"}, "neighbours_ang": "3 Ge at 2.499, 1 Ge at 2.527", "move_off_the_site_ang": 0.0, "bader_charge_e": -0.4, "gap_on_a_mesh_that_misses_the_band_edges_eV": 0.62}}, {"height_ang": -2.07, "segregation_energy_eV": {"r2SCAN": 0.016, "HSE06": 0.012, "PBEsol": 0.017}, "r2SCAN": {"without_the_guest": {"stacking": "cubic", "neighbours_ang": "4 Ge at 2.453"}, "neighbours_ang": "4 Ge at 2.498", "move_off_the_site_ang": 0.01, "bader_charge_e": -0.4, "gap_on_a_mesh_that_misses_the_band_edges_eV": 0.61}}, {"height_ang": -4.52, "segregation_energy_eV": {"r2SCAN": 0.016}, "r2SCAN": {"without_the_guest": {"stacking": "cubic", "neighbours_ang": "4 Ge at 2.453"}, "neighbours_ang": "4 Ge at 2.498", "move_off_the_site_ang": 0.01, "bader_charge_e": -0.4, "gap_on_a_mesh_that_misses_the_band_edges_eV": 0.63}}, {"height_ang": -5.35, "segregation_energy_eV": {"r2SCAN": 0.004}, "r2SCAN": {"without_the_guest": {"stacking": "hexagonal", "neighbours_ang": "3 Ge at 2.453, 1 Ge at 2.474"}, "neighbours_ang": "3 Ge at 2.499, 1 Ge at 2.522", "move_off_the_site_ang": 0.0, "bader_charge_e": -0.4, "gap_on_a_mesh_that_misses_the_band_edges_eV": 0.66}}, {"height_ang": -11.12, "segregation_energy_eV": {"r2SCAN": 0.002}, "r2SCAN": {"without_the_guest": {"stacking": "hexagonal", "neighbours_ang": "3 Ge at 2.454, 1 Ge at 2.472"}, "neighbours_ang": "3 Ge at 2.499, 1 Ge at 2.519", "move_off_the_site_ang": 0.0, "bader_charge_e": -0.4, "gap_on_a_mesh_that_misses_the_band_edges_eV": 0.67}}, {"height_ang": 11.95, "role": "the reference", "stands_at_eV": 0.0, "r2SCAN": {"without_the_guest": {"stacking": "hexagonal", "neighbours_ang": "3 Ge at 2.454, 1 Ge at 2.472"}, "neighbours_ang": "3 Ge at 2.498, 1 Ge at 2.520", "move_off_the_site_ang": 0.0, "bader_charge_e": -0.4, "gap_on_a_mesh_that_misses_the_band_edges_eV": 0.67}}], "clean_fault_r2SCAN": {"energy_mJ_per_m2": -93.2, "expansion_along_the_normal_ang": -0.052, "volume_for_each_site_ang3": 22.84}, "perfect_crystal_r2SCAN": {"space_group": "P6_3/mmc (194)", "unstrained_cell_to_which_the_indices_refer": {"a_ang": 4.0, "b_ang": 4.0, "c_ang": 6.608, "alpha": 90.0, "beta": 90.0, "gamma": 120.0}, "bulk_modulus_at_fixed_shape_and_sites_GPa": 74, "unstrained_gap_on_its_own_denser_mesh_eV": 0.1}, "structures_r2SCAN": {"about": "The atoms are those nearest the guest, in Å from it, with z along the fault's normal.", "cell_ang": [[11.999, -6.927, 0.0], [0.0, 13.855, 0.0], [0.0, 0.0, 26.379]], "at_a_height_of_-1.24_ang": ["As 0.000 0.000 0.000", "Ge -2.036 -1.176 -0.843", "Ge 0.001 2.353 -0.843", "Ge 2.038 -1.176 -0.843", "Ge 0.001 0.001 2.527", "Ge -4.007 0.019 0.016", "Ge 2.020 3.461 0.016", "Ge 4.008 0.019 0.016", "Ge -1.987 -3.480 0.016", "Ge 1.988 -3.480 0.016", "Ge -2.020 3.462 0.016", "Ge -1.990 -1.149 -3.300", "Ge -0.001 2.296 -3.300", "Ge 1.988 -1.149 -3.300", "Ge -2.018 -1.165 3.302", "Ge 0.001 2.333 3.303", "Ge 2.021 -1.165 3.303"], "at_the_reference": ["As 0.000 0.000 0.000", "Ge 2.034 1.174 -0.848", "Ge 0.000 -2.351 -0.848", "Ge -2.036 1.175 -0.849", "Ge 0.001 0.000 2.520", "Ge 1.986 3.480 0.012", "Ge 4.007 -0.020 0.012", "Ge -2.021 -3.460 0.012", "Ge -4.007 -0.020 0.012", "Ge -1.986 3.481 0.012", "Ge 2.022 -3.460 0.012", "Ge 2.020 1.166 3.296", "Ge -2.021 1.166 3.296", "Ge 0.000 -2.334 3.296", "Ge 1.994 1.151 -3.325", "Ge -0.001 -2.303 -3.325", "Ge -1.995 1.151 -3.325", "Ge 0.000 0.000 -4.155"]}, "run_times": ["r²SCAN relaxation of the perfect crystal, in VASP (4 atoms): 275 s on 16 vCPUs (AMD EPYC).", "r²SCAN relaxation of a fault, with single points of it and of the perfect crystal, in VASP (16 atoms): 257 s on 32 vCPUs (AMD EPYC).", "a search of a guest's sites and forms on the learned potential PET-MAD (192 atoms): 107 s on 16 vCPUs (AMD EPYC).", "r²SCAN runs of the wide cell without a guest, in VASP, 2 runs (192 atoms): 924 to 2,757 s each on 32 vCPUs (AMD EPYC).", "r²SCAN relaxation and single point of a guest at one site, in VASP, 6 runs (192 atoms): 1,100 to 2,779 s each on 32 vCPUs (AMD EPYC, Intel Xeon).", "HSE06 single points on r²SCAN's structures, in VASP, 3 runs (192 atoms): 1,811 to 3,077 s each on 32 vCPUs (AMD EPYC).", "PBEsol search for the perfect crystal's volume, in VASP (4 atoms): 21 s on 16 vCPUs (AMD EPYC).", "PBEsol single points on r²SCAN's structures, in VASP, 3 runs (192 atoms): 739 to 1,136 s each on 32 vCPUs (AMD EPYC, Intel Xeon)."]}